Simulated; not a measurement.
{"material": "P6₃/mmc MoTe₂(0001) on P-3m1 La₂O₃(0001)", "family": "junctions of semiconductors and insulators", "design": {"substrate": "La2O3", "film": "MoTe2", "fit": 1}, "method": "One abrupt interface between two stoichiometric slabs in vacuum, at 0 K, with the film strained to the substrate. Indices are on the axes of each space group's standard setting. Each crystal was relaxed beforehand in r²SCAN+rVV10 in VASP. The learned potential PET-MAD ranked its faces and endings, and with D3 chose the arrangement, and but for magnetic metals and some other magnets set the film's thinning and inner displacements and each slab's far face, which DFT holds as they are. r²SCAN+rVV10 in our DFT code (PAW, 480 eV, dipole correction) relaxed up to 6 Å on each side of the interface, and the same atoms of each slab alone, for up to three pairs of endings. The values are those of the pair with the highest work of separation less the cost of its two cuts, which is the potential's less what the bare slabs gain in DFT. Band edges are those of the unstrained bulk crystals in HSE06, plus any spin–orbit shift from r²SCAN in VASP, lined up by the atoms' potentials in each slab's middle, and followed to the interface along any field there.", "check_against_measurements": {"summary": "The valence offsets were compared with published measurements on 103 pairs, whatever face was measured, and the conduction offsets on 40, many of them derived from measured gaps. They were 0.91 and 0.93 eV off (root mean square). Half of the valence offsets were within 0.38 eV, but 19 missed by over 1 eV, and the worst by 3.9 eV. Sorted afterwards, those with a face that is said to be made neutral by a partly filled plane, or with a warning of a field, did no better than predicting no change, and those with a gap of over 6 eV were about 1.2 eV off. The work and the dipole are unchecked. About a fifth of the library was added after this comparison: most of its magnets, ordered alloys and semimetals, every crystal of over 24 atoms, and those with Pr, Nd or a noble gas.", "properties": {"valence offset": {"bar": "missed, with a mean error in a change of 0.92 eV, against a bar of 0.35 and 1.76 for predicting no change", "least_change_taken_as_resolved": "0.95 eV"}, "conduction offset": {"bar": "missed, with a mean error in a change of 0.70 eV, against a bar of 0.35 and 1.42 for predicting no change", "least_change_taken_as_resolved": "0.95 eV"}}}, "warnings": ["Nothing tests how far the two crystals would react in time, or whether this interface could be grown. Other faces, endings or oxygen contents can give very different values."], "substrate": {"formula": "La2O3", "space_group": "P-3m1", "lattice_lengths_A": [3.924, 3.924, 6.077], "face": "(0001)", "cells_in_the_ending": 1, "outer_planes_before_relaxing": "O, La at 0.7 Å, O at 2.1 Å", "on_the_relaxed_bare_face": "each element's outermost atom lies at a depth of 0.0 Å for O and 0.6 Å for La", "hse06_gap_eV": 5.27, "r2scan_rvv10_gap_without_spin_orbit_coupling_eV": 4.18, "spin_orbit_coupling_included": true, "bare_ionisation_energy_eV": 6.37, "bare_electron_affinity_eV": 1.09}, "film": {"formula": "MoTe2", "space_group": "P6_3/mmc", "lattice_lengths_A": [3.546, 3.546, 14.239], "face": "(0001)", "cells_in_the_ending": 1, "outer_planes_before_relaxing": "Te, Mo at 1.8 Å", "on_the_relaxed_bare_face": "each element's outermost atom lies at a depth of 0.0 Å for Te and 1.8 Å for Mo", "note": "The lattice lengths are the unstrained crystal's, and the bare levels the strained film's.", "hse06_gap_eV": 1.21, "r2scan_rvv10_gap_without_spin_orbit_coupling_eV": 0.9, "spin_orbit_coupling_included": true, "bare_ionisation_energy_eV": 4.97, "bare_electron_affinity_eV": 3.76}, "fit": "4 cells of MoTe₂(0001) on 3 of La₂O₃(0001), with [2-1-10] along [1-100], in 40.0 Å² and 93 atoms; the film is strained by −4.2% and −4.2% in the plane and +3.4% along its normal", "values": {"valence_offset_eV": 1.41, "conduction_offset_eV": -2.65, "work_of_separation_J_per_m2": 0.37, "shortest_distance_across_A": 3.33, "interface_dipole_eV": 0.02, "alignment": "straddling (type I), with the lower conduction edge in MoTe₂ and the higher valence edge in MoTe₂"}, "standard_errors": {}, "definitions": {"valence_offset_eV": "The film's valence edge less the substrate's.", "conduction_offset_eV": "The film's conduction edge less the substrate's.", "work_of_separation_J_per_m2": "The energy to part the interface into two relaxed slabs, with the film still strained.", "shortest_distance_across_A": "The shortest distance between an atom of the substrate and one of the film.", "interface_dipole_eV": "How far joining raises the film's levels against the substrate's, from where a common vacuum level puts them."}, "search": ["the learned potential PET-MAD, with D3's dispersion, relaxed 32 placings, and has a work of separation of 0.48 J/m² for this one", "La₂O₃ ends, before relaxing and in one cell of its face, in O, La at 0.7 Å, O at 2.1 Å", "MoTe₂ ends, before relaxing and in one cell of its face, in Te, Mo at 1.8 Å"], "other_endings": [], "bonding": "shortest distance across 3.33 Å (Te–O, the film's atom first); contacts within 1.17 times their covalent radii and 0.7 Å of both atoms' shortest: Te–La 7.5 per nm² at 3.85–3.91 Å", "structure": {"cell_A": [[0.0, 6.797, 0.0], [-5.886, -3.398, 0.0], [0.0, 0.0, 60.48]], "symbols": "O La O La O O La O La O O La O La O O La O La O O La O La O O La O La O O La O La O O La O La O O La O La O Te Mo Te Te Mo Te Te Mo Te Te Mo Te Te Mo Te Te Mo Te Te Mo Te Te Mo Te Te Mo Te Te Mo Te Te Mo Te Te Mo Te Te Mo Te Te Mo Te Te Mo Te Te Mo Te", "substrate_atoms": 45, "positions_from_the_learned_potential_A": [[-3.93, 2.26, 7.7], [-1.96, 1.13, 8.33], [-3.92, 0.01, 9.86], [-3.93, 2.26, 11.36], [-1.96, 1.13, 12.03], [-3.92, 2.27, 13.8], [-1.96, 1.13, 14.45], [-3.92, 0.0, 15.95], [-3.92, 2.27, 17.44], [-1.96, 1.13, 18.09], [-3.92, 2.26, 19.86], [-1.96, 1.13, 20.54], [-3.94, -0.02, 22.03], [-3.93, 2.27, 23.54], [-1.94, 1.12, 24.11], [-0.0, 2.26, 7.7], [-3.93, 4.53, 8.33], [-5.88, -3.39, 9.86], [-0.0, 2.26, 11.36], [-3.92, 4.53, 12.03], [-0.0, 2.27, 13.8], [-3.92, -2.27, 14.45], [0.0, 0.0, 15.95], [-0.0, 2.27, 17.44], [-3.92, -2.27, 18.09], [-0.01, 2.27, 19.85], [-3.94, -2.27, 20.53], [-5.86, -3.38, 21.98], [-5.88, -1.13, 23.54], [-3.94, 4.51, 24.16], [-1.96, 5.66, 7.7], [-0.0, 4.53, 8.33], [-1.96, 3.4, 9.86], [-1.96, 5.66, 11.36], [-5.88, 1.13, 12.03], [-1.96, 5.66, 13.8], [-0.0, 4.53, 14.45], [-1.96, 3.4, 15.95], [-1.96, 5.66, 17.44], [-0.0, 4.53, 18.09], [-1.96, -1.13, 19.87], [-0.01, 4.54, 20.54], [-1.96, 3.41, 22.02], [-1.98, 5.65, 23.53], [-0.01, 4.56, 24.13], [-1.86, 0.07, 52.78], [-2.84, 1.78, 50.93], [-1.86, 0.08, 49.08], [-2.85, 1.77, 45.53], [-1.87, 0.07, 43.68], [-2.85, 1.77, 41.83], [-1.86, 0.07, 38.16], [-2.84, 1.77, 36.31], [-1.86, 0.07, 34.46], [-2.85, 1.78, 30.87], [-1.85, 0.08, 29.04], [-2.86, 1.79, 27.21], [-1.86, 3.47, 52.78], [-2.84, -1.62, 50.93], [-1.86, 3.47, 49.08], [-2.85, -1.63, 45.53], [-1.87, 3.47, 43.68], [-2.85, -1.63, 41.83], [-1.86, 3.47, 38.16], [-2.84, -1.63, 36.31], [-1.86, 3.47, 34.46], [-2.84, -1.62, 30.88], [-1.87, 3.48, 29.04], [-2.82, -1.61, 27.2], [-4.8, -1.62, 52.78], [-5.79, 0.08, 50.93], [-4.81, -1.62, 49.08], [-5.79, 0.07, 45.53], [-4.81, -1.63, 43.68], [-5.79, 0.07, 41.83], [-4.81, -1.63, 38.16], [-5.79, 0.07, 36.31], [-4.81, -1.63, 34.46], [-5.79, 0.07, 30.87], [-4.8, -1.65, 29.04], [-5.79, 0.05, 27.21], [-4.8, 1.77, 52.78], [-5.79, -3.32, 50.93], [-4.81, 1.77, 49.08], [-5.79, -3.33, 45.53], [-4.81, 1.77, 43.68], [-5.79, -3.33, 41.83], [-4.81, 1.77, 38.16], [-5.79, -3.33, 36.31], [-4.81, 1.77, 34.46], [-5.79, -3.33, 30.9], [-4.83, 1.78, 29.04], [-5.79, -3.32, 27.16]], "relaxed_positions_A": [[-3.93, 2.26, 7.7], [-1.96, 1.13, 8.33], [-3.92, 0.01, 9.86], [-3.93, 2.26, 11.36], [-1.96, 1.13, 12.03], [-3.92, 2.27, 13.8], [-1.96, 1.13, 14.45], [-3.92, 0.0, 15.95], [-3.92, 2.27, 17.44], [-1.96, 1.13, 18.09], [-3.92, 2.26, 19.88], [-1.96, 1.13, 20.54], [-3.93, -0.01, 22.02], [-3.92, 2.27, 23.51], [-1.95, 1.12, 24.09], [-0.0, 2.26, 7.7], [-3.93, 4.53, 8.33], [-5.88, -3.39, 9.86], [-0.0, 2.26, 11.36], [-3.92, 4.53, 12.03], [0.0, 2.27, 13.8], [-3.92, -2.27, 14.45], [0.0, 0.0, 15.95], [0.0, 2.27, 17.44], [-3.92, -2.27, 18.09], [-0.0, 2.27, 19.88], [-3.93, -2.27, 20.53], [-5.87, -3.39, 22.0], [-5.88, -1.13, 23.51], [-3.94, 4.53, 24.11], [-1.96, 5.66, 7.7], [-0.0, 4.53, 8.33], [-1.96, 3.4, 9.86], [-1.96, 5.66, 11.36], [-5.88, 1.13, 12.03], [-1.96, 5.66, 13.8], [0.0, 4.53, 14.45], [-1.96, 3.4, 15.95], [-1.96, 5.66, 17.44], [0.0, 4.53, 18.09], [-1.96, -1.13, 19.88], [0.0, 4.53, 20.54], [-1.97, 3.4, 22.02], [-1.97, 5.66, 23.51], [0.0, 4.55, 24.09], [-1.86, 0.08, 52.77], [-2.84, 1.78, 50.92], [-1.86, 0.08, 49.07], [-2.85, 1.77, 45.52], [-1.87, 0.07, 43.67], [-2.85, 1.77, 41.82], [-1.87, 0.07, 38.16], [-2.85, 1.77, 36.3], [-1.87, 0.07, 34.45], [-2.86, 1.78, 30.93], [-1.87, 0.09, 29.08], [-2.87, 1.78, 27.23], [-1.86, 3.48, 52.77], [-2.84, -1.62, 50.92], [-1.86, 3.48, 49.07], [-2.85, -1.62, 45.52], [-1.87, 3.47, 43.67], [-2.85, -1.63, 41.82], [-1.87, 3.47, 38.16], [-2.85, -1.62, 36.3], [-1.87, 3.47, 34.45], [-2.84, -1.62, 30.93], [-1.87, 3.47, 29.08], [-2.83, -1.62, 27.23], [-4.81, -1.62, 52.77], [-5.79, 0.08, 50.92], [-4.81, -1.62, 49.07], [-5.79, 0.07, 45.52], [-4.81, -1.62, 43.67], [-5.79, 0.07, 41.82], [-4.81, -1.63, 38.16], [-5.79, 0.07, 36.3], [-4.81, -1.62, 34.45], [-5.79, 0.06, 30.93], [-4.8, -1.64, 29.08], [-5.79, 0.05, 27.23], [-4.81, 1.78, 52.77], [-5.79, -3.32, 50.92], [-4.81, 1.78, 49.07], [-5.79, -3.32, 45.52], [-4.81, 1.77, 43.67], [-5.79, -3.32, 41.82], [-4.81, 1.77, 38.16], [-5.79, -3.32, 36.3], [-4.81, 1.77, 34.45], [-5.8, -3.33, 30.93], [-4.83, 1.77, 29.08], [-5.8, -3.33, 27.22]], "largest_force_eV_per_A": 0.016}, "run_times": ["structure search with the learned potential PET-MAD and D3 (93 atoms): 82 s on 16 vCPUs (Intel Xeon).", "r²SCAN+rVV10 potentials and edges of a bulk crystal in our DFT code, 2 runs (5 to 6 atoms): 4 to 6 s each on 16 vCPUs (AMD EPYC).", "HSE06 band edges of a bulk crystal in our DFT code, 2 runs (5 to 6 atoms): 7 to 31 s each on 16 vCPUs (AMD EPYC, Intel Xeon).", "r²SCAN+rVV10 relaxation of a slab in our DFT code, 3 runs (45 to 93 atoms): 53 to 658 s each on 16 vCPUs (AMD EPYC).", "r²SCAN+rVV10 single point of a slab in our DFT code, 3 runs (45 to 93 atoms): 18 to 238 s each on 16 vCPUs (AMD EPYC)."]}